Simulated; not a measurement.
{"material": "Fm-3m InTe(111) on R-3 MgPSe₃(0001)", "family": "metals on semiconductors and insulators", "design": {"substrate": "MgPSe3", "film": "InTe", "fit": 1}, "method": "One abrupt interface between two stoichiometric slabs in vacuum, at 0 K, with the film strained to the substrate. Indices are on the axes of each space group's standard setting. Each crystal was relaxed beforehand in r²SCAN+rVV10 in VASP. The learned potential PET-MAD ranked its faces and endings, and with D3 chose the arrangement, and but for magnetic metals and some other magnets set the film's thinning and inner displacements and each slab's far face, which DFT holds as they are. r²SCAN+rVV10 in our DFT code (PAW, 480 eV, dipole correction) relaxed up to 6 Å on each side of the interface, and the same atoms of each slab alone, for up to three pairs of endings. The values are those of the pair with the highest work of separation less the cost of its two cuts, which is the potential's less what the bare slabs gain in DFT. Band edges are those of the unstrained bulk crystals in HSE06, plus any spin–orbit shift from r²SCAN in VASP, lined up by the atoms' potentials in each slab's middle, and followed to the interface along any field there.", "check_against_measurements": {"summary": "The barriers were compared with published measurements on 249 pairs, whatever face was measured and with a pair's two barriers related by its measured gap, and were 0.45 eV off for electrons and 0.53 for holes (root mean square), with the largest misses on wide gaps. Their differences between two substrates under one metal beat predicting none, though for electrons only narrowly without the gaps of over 5 eV, but those between two metals on one substrate didn't: they were 0.44 eV off against 0.38, though 70% of those measured at 0.2 eV or more had the right sign. The works were compared with those of 62 pairs, mostly from liquid drops on ceramics or glass and then raised by 28% (the median by which the solid metals' calculated surface energies exceed their liquids' measured surface tensions), and were 0.76 J/m² too high on average, most of all on nitrides, SiC and diamond, and their differences were worse than predicting none (1.04 against 0.54 J/m²). The dipole is unchecked. Where two metals' barriers were calculated to differ by 0.65 eV or more, the measured difference was typically a third of that, so a ranking of metals is the calculation's, and may not hold in real contacts. The 25 electron barriers that were calculated at 0.6 eV or less, with 1.5 eV or more for holes, were 0.5 eV too low on average. About a fifth of the library was added after this comparison: most of its magnets, ordered alloys and semimetals, every crystal of over 24 atoms, and those with Pr, Nd or a noble gas. Eleven electron barriers with those metals, seven of them Cr's, were then 0.77 eV off, or 0.43 without Cr on BN, which was 2.2 eV too low. Three more were stopped unfinished.", "properties": {"electron barrier": {"bar": "missed, with an error in a change of substrate of 0.63 eV, against a bar of 0.40 and 1.31 for predicting no change", "least_change_taken_as_resolved": "0.65 eV"}, "hole barrier": {"bar": "missed, with an error in a change of substrate of 0.80 eV, against a bar of 0.40 and 1.71 for predicting no change", "least_change_taken_as_resolved": "0.8 eV"}}, "failed": {"a barrier's change between two metals on one substrate": "an error of 0.44 eV, against a bar of 0.40 and 0.38 for predicting no change", "work of separation": "an error in a change of 1.04 J/m², against a bar of 0.45 and 0.54 for predicting no change"}}, "known_limit": "Against measurements of liquid metals on crystals with a gap, this method's works of separation did worse than predicting no change. They are those of ideal, clean faces, and can be many times the measured ones, above all on diamond, SiC and nitrides. Our DFT code often warns that a k-mesh, which is shifted off Γ, lacks the crystal's symmetry. For 107 bulk crystals with that warning, the HSE06 gaps were within 0.1 eV of VASP's. Its effect on the slabs is untested.", "warnings": ["Nothing tests how far the two crystals would react in time, or whether this interface could be grown. Other faces, endings or oxygen contents can give very different values."], "substrate": {"formula": "MgPSe3", "space_group": "R-3", "lattice_lengths_A": [6.392, 6.392, 20.19], "face": "(0001)", "cells_in_the_ending": 1, "outer_planes_before_relaxing": "Se₃, P at 0.6 Å, Mg₂ at 1.7 Å, P at 2.8 Å", "on_the_relaxed_bare_face": "each element's outermost atom lies at a depth of 0.0 Å for Se, 0.6 Å for P and 1.7 Å for Mg", "hse06_gap_eV": 3.0, "r2scan_rvv10_gap_without_spin_orbit_coupling_eV": 2.45, "spin_orbit_coupling_included": true, "bare_ionisation_energy_eV": 6.59, "bare_electron_affinity_eV": 3.59}, "film": {"formula": "InTe", "space_group": "Fm-3m", "lattice_lengths_A": [6.197, 6.197, 6.197], "face": "(111)", "cells_in_the_ending": 1, "outer_planes_before_relaxing": "In, Te at 1.8 Å", "on_the_relaxed_bare_face": "each element's outermost atom lies at a depth of 0.0 Å for In and 1.9 Å for Te", "note": "The lattice lengths are the unstrained crystal's, and the bare levels the strained film's.", "bare_work_function_eV": 4.13}, "fit": "9 cells of InTe(111) on 4 of MgPSe₃(0001), with [01-1] along [1-210], in 141.5 Å² and 192 atoms; the film is strained by −2.8% and −2.8% in the plane and +3.2% along its normal", "values": {"electron_barrier_eV": 0.45, "hole_barrier_eV": 2.55, "work_of_separation_J_per_m2": 0.21, "shortest_distance_across_A": 3.63, "interface_dipole_eV": 0.08}, "standard_errors": {"electron_barrier_eV": 0.43, "hole_barrier_eV": 0.43, "shortest_distance_across_A": 0.06}, "definitions": {"electron_barrier_eV": "The substrate's conduction edge less the Fermi level.", "hole_barrier_eV": "The Fermi level less the substrate's valence edge.", "work_of_separation_J_per_m2": "The energy to part the interface into two relaxed slabs, with the film still strained.", "shortest_distance_across_A": "The shortest distance between an atom of the substrate and one of the film.", "interface_dipole_eV": "How far joining raises the film's levels against the substrate's, from where a common vacuum level puts them.", "standard_errors": "Rough allowances for tied endings, a field in a slab, charge in r²SCAN's bands or a semimetal's gap on the k-mesh. They aren't statistical, and leave out the method's own error."}, "search": ["the learned potential PET-MAD, with D3's dispersion, relaxed 32 placings of 2 pairs of endings, and has a work of separation of 0.34 J/m² for this one", "MgPSe₃ ends, before relaxing and in one cell of its face, in Se₃, P at 0.6 Å, Mg₂ at 1.7 Å, P at 2.8 Å", "InTe ends, before relaxing and in one cell of its face, in In, Te at 1.8 Å"], "other_endings": ["in the same DFT with InTe ending in Te, In at 1.8 Å, which ranks 0.02 J/m² behind: electron barrier 1.30 eV, hole barrier 1.70 eV, dipole +0.08 eV and work of separation 0.21 J/m², with a bare work function of 4.97 eV for InTe and Te–Se nearest across (its joined cell's furthest atom, of Te, moved 0.32 Å)", "another pair of endings ties with the first, in this ranking or in the potential's alone, so its values could have come first"], "bonding": "shortest distance across 3.63 Å (In–Se, the film's atom first); contacts within 1.17 times their covalent radii and 0.7 Å of both atoms' shortest: none", "structure": {"cell_A": [[12.784, 0.0, 0.0], [-6.392, 11.071, 0.0], [0.0, 0.0, 46.08]], "symbols": "Se Se Se P Mg Mg P Se Se Se Se Se Se P Mg Mg P Se Se Se Se Se Se P Mg Mg P Se Se Se Se Se Se P Mg Mg P Se Se Se Se Se Se P Mg Mg P Se Se Se Se Se Se P Mg Mg P Se Se Se Se Se Se P Mg Mg P Se Se Se Se Se Se P Mg Mg P Se Se Se Se Se Se P Mg Mg P Se Se Se Se Se Se P Mg Mg P Se Se Se Se Se Se P Mg Mg P Se Se Se Se Se Se P Mg Mg P Se Se Se Te In Te In Te In Te In Te In Te In Te In Te In Te In Te In Te In Te In Te In Te In Te In Te In Te In Te In Te In Te In Te In Te In Te In Te In Te In Te In Te In Te In Te In Te In Te In Te In Te In Te In Te In Te In", "substrate_atoms": 120, "positions_from_the_learned_potential_A": [[4.24, 3.67, 6.52], [4.25, 0.02, 6.52], [1.08, 1.84, 6.52], [3.19, 1.84, 7.12], [-0.0, 3.69, 8.23], [12.78, 0.0, 8.25], [3.2, 1.85, 9.34], [2.15, 0.02, 9.94], [2.13, 3.67, 9.94], [5.3, 1.86, 9.95], [1.04, 1.84, 13.23], [-2.12, 3.72, 13.23], [1.09, 5.51, 13.23], [0.0, 0.0, 13.83], [3.2, 1.85, 14.92], [0.0, 3.69, 14.97], [3.2, 5.54, 16.05], [2.16, 3.7, 16.65], [5.32, 1.82, 16.65], [2.11, 0.02, 16.65], [1.02, 5.54, 19.98], [1.04, 1.88, 19.96], [-2.13, 3.7, 19.98], [-0.02, 3.7, 20.57], [3.16, 5.55, 21.63], [3.17, 1.86, 21.64], [-0.01, 3.69, 22.79], [-1.07, 1.86, 23.41], [-1.08, 5.51, 23.4], [2.12, 3.72, 23.39], [1.05, 9.21, 6.52], [1.05, 5.55, 6.52], [-2.11, 7.37, 6.52], [-0.0, 7.38, 7.12], [-3.2, 9.23, 8.23], [9.58, 5.54, 8.25], [-0.0, 7.38, 9.34], [-1.05, 5.55, 9.94], [-1.06, 9.2, 9.94], [2.11, 7.39, 9.95], [-2.16, 7.37, 13.23], [-5.32, 9.26, 13.23], [-2.11, 11.05, 13.23], [-3.2, 5.54, 13.83], [-0.0, 7.38, 14.92], [-3.2, 9.23, 14.97], [-0.0, 11.07, 16.05], [-1.04, 9.23, 16.65], [2.12, 7.35, 16.65], [-1.09, 5.56, 16.65], [-2.16, 11.06, 19.97], [-2.16, 7.41, 19.98], [7.45, 9.22, 19.98], [-3.22, 9.24, 20.57], [6.38, 0.01, 21.63], [-0.04, 7.4, 21.65], [-3.22, 9.26, 22.79], [-4.26, 7.42, 23.41], [2.08, 0.02, 23.36], [-1.11, 9.27, 23.41], [10.64, 3.67, 6.52], [10.64, 0.02, 6.52], [7.48, 1.84, 6.52], [9.59, 1.84, 7.12], [6.39, 3.69, 8.23], [6.39, 0.0, 8.25], [9.59, 1.85, 9.34], [8.54, 0.02, 9.94], [8.52, 3.67, 9.94], [11.7, 1.86, 9.95], [7.43, 1.84, 13.23], [4.27, 3.72, 13.23], [7.48, 5.51, 13.23], [6.39, 0.0, 13.83], [9.59, 1.85, 14.92], [6.39, 3.69, 14.97], [9.59, 5.54, 16.05], [8.55, 3.7, 16.65], [11.71, 1.82, 16.65], [8.5, 0.02, 16.65], [7.42, 5.53, 19.98], [7.44, 1.88, 19.98], [4.25, 3.69, 19.97], [6.36, 3.7, 20.57], [9.57, 5.55, 21.64], [9.58, 1.87, 21.65], [6.35, 3.7, 22.78], [5.33, 1.83, 23.37], [5.29, 5.52, 23.4], [8.47, 3.73, 23.38], [7.44, 9.21, 6.52], [7.45, 5.55, 6.52], [4.28, 7.37, 6.52], [6.39, 7.38, 7.12], [3.19, 9.23, 8.23], [3.19, 5.54, 8.25], [6.39, 7.38, 9.34], [5.34, 5.55, 9.94], [5.33, 9.2, 9.94], [8.5, 7.39, 9.95], [4.23, 7.37, 13.23], [1.07, 9.26, 13.23], [4.28, 11.05, 13.23], [3.2, 5.54, 13.83], [6.39, 7.38, 14.92], [3.2, 9.23, 14.97], [6.39, 11.07, 16.05], [5.36, 9.23, 16.65], [8.51, 7.35, 16.65], [5.3, 5.56, 16.65], [4.22, 11.07, 19.97], [4.23, 7.41, 19.98], [1.06, 9.23, 19.97], [3.17, 9.24, 20.57], [12.75, 0.01, 21.62], [6.37, 7.37, 21.65], [3.18, 9.24, 22.79], [2.07, 7.43, 23.37], [8.54, 0.02, 23.4], [5.29, 9.19, 23.38], [7.15, 9.25, 39.56], [5.03, 10.48, 38.11], [0.75, 0.64, 36.0], [7.14, 9.25, 34.29], [5.01, 10.48, 32.44], [0.78, 0.62, 30.59], [7.13, 9.25, 28.76], [5.0, 10.58, 26.66], [2.89, 1.87, 39.56], [0.77, 3.1, 38.11], [2.88, 4.33, 36.0], [2.88, 1.87, 34.29], [0.75, 3.1, 32.44], [2.87, 4.33, 30.58], [2.88, 1.87, 28.77], [0.71, 3.08, 26.69], [5.02, 5.56, 39.56], [2.9, 6.79, 38.11], [5.01, 8.02, 36.0], [5.01, 5.56, 34.29], [2.88, 6.79, 32.44], [5.01, 8.05, 30.59], [5.04, 5.56, 28.9], [2.98, 6.72, 26.68], [-1.37, 9.25, 39.56], [-3.5, 10.48, 38.11], [5.01, 0.64, 36.0], [-1.38, 9.25, 34.29], [-3.51, 10.48, 32.44], [5.02, 0.66, 30.59], [-1.35, 9.25, 28.9], [-3.42, 10.43, 26.72], [7.15, 1.87, 39.56], [5.03, 3.1, 38.11], [7.14, 4.33, 36.0], [7.14, 1.87, 34.29], [5.01, 3.1, 32.44], [7.17, 4.31, 30.59], [7.14, 1.87, 28.75], [4.99, 3.19, 26.68], [9.29, 5.56, 39.56], [7.16, 6.79, 38.11], [-3.51, 8.02, 36.0], [9.28, 5.56, 34.29], [7.14, 6.79, 32.44], [-3.53, 8.01, 30.58], [9.27, 5.56, 28.76], [7.09, 6.76, 26.65], [2.89, 9.25, 39.56], [0.77, 10.48, 38.11], [9.27, 0.64, 36.0], [2.88, 9.25, 34.29], [0.75, 10.48, 32.44], [9.26, 0.63, 30.58], [2.88, 9.25, 28.76], [0.7, 10.45, 26.65], [11.42, 1.87, 39.56], [9.29, 3.1, 38.11], [-1.38, 4.33, 36.0], [11.41, 1.87, 34.29], [9.28, 3.1, 32.44], [-1.38, 4.36, 30.59], [11.43, 1.87, 28.91], [9.38, 3.04, 26.68], [0.76, 5.56, 39.56], [-1.37, 6.79, 38.11], [0.75, 8.02, 36.0], [0.75, 5.56, 34.29], [-1.38, 6.79, 32.44], [0.78, 8.01, 30.6], [0.74, 5.58, 28.77], [-1.39, 6.88, 26.66]], "relaxed_positions_A": [[4.24, 3.67, 6.52], [4.25, 0.02, 6.52], [1.08, 1.84, 6.52], [3.19, 1.84, 7.12], [-0.0, 3.69, 8.23], [12.78, 0.0, 8.25], [3.2, 1.85, 9.34], [2.15, 0.02, 9.94], [2.13, 3.67, 9.94], [5.3, 1.86, 9.95], [1.04, 1.84, 13.23], [-2.12, 3.72, 13.23], [1.09, 5.51, 13.23], [0.0, 0.0, 13.83], [3.2, 1.85, 14.92], [0.0, 3.69, 14.97], [3.2, 5.54, 16.05], [2.16, 3.7, 16.65], [5.32, 1.82, 16.65], [2.11, 0.02, 16.65], [1.01, 5.54, 19.96], [1.04, 1.88, 19.93], [-2.14, 3.7, 19.98], [-0.02, 3.7, 20.56], [3.17, 5.55, 21.64], [3.17, 1.86, 21.64], [-0.01, 3.69, 22.78], [-1.06, 1.85, 23.39], [-1.06, 5.5, 23.43], [2.11, 3.71, 23.36], [1.05, 9.21, 6.52], [1.05, 5.55, 6.52], [-2.11, 7.37, 6.52], [-0.0, 7.38, 7.12], [-3.2, 9.23, 8.23], [9.58, 5.54, 8.25], [-0.0, 7.38, 9.34], [-1.05, 5.55, 9.94], [-1.06, 9.2, 9.94], [2.11, 7.39, 9.95], [-2.16, 7.37, 13.23], [-5.32, 9.26, 13.23], [-2.11, 11.05, 13.23], [-3.2, 5.54, 13.83], [0.0, 7.38, 14.92], [-3.2, 9.23, 14.97], [0.0, 11.07, 16.05], [-1.04, 9.23, 16.65], [2.12, 7.35, 16.65], [-1.09, 5.56, 16.65], [-2.17, 11.06, 19.93], [-2.16, 7.4, 19.98], [7.46, 9.21, 19.94], [-3.22, 9.24, 20.56], [6.38, 0.01, 21.64], [-0.04, 7.4, 21.69], [-3.22, 9.25, 22.77], [-4.27, 7.43, 23.42], [2.09, 0.01, 23.34], [-1.12, 9.27, 23.4], [10.64, 3.67, 6.52], [10.64, 0.02, 6.52], [7.48, 1.84, 6.52], [9.59, 1.84, 7.12], [6.39, 3.69, 8.23], [6.39, 0.0, 8.25], [9.59, 1.85, 9.34], [8.54, 0.02, 9.94], [8.52, 3.67, 9.94], [11.7, 1.86, 9.95], [7.43, 1.84, 13.23], [4.27, 3.72, 13.23], [7.48, 5.51, 13.23], [6.39, 0.0, 13.83], [9.59, 1.85, 14.92], [6.39, 3.69, 14.97], [9.59, 5.54, 16.05], [8.55, 3.7, 16.65], [11.71, 1.82, 16.65], [8.5, 0.02, 16.65], [7.43, 5.53, 19.97], [7.45, 1.88, 19.95], [4.26, 3.69, 19.93], [6.37, 3.7, 20.55], [9.57, 5.55, 21.71], [9.58, 1.86, 21.68], [6.35, 3.7, 22.77], [5.32, 1.84, 23.35], [5.28, 5.51, 23.39], [8.45, 3.7, 23.41], [7.44, 9.21, 6.52], [7.45, 5.55, 6.52], [4.28, 7.37, 6.52], [6.39, 7.38, 7.12], [3.19, 9.23, 8.23], [3.19, 5.54, 8.25], [6.39, 7.38, 9.34], [5.34, 5.55, 9.94], [5.33, 9.2, 9.94], [8.5, 7.39, 9.95], [4.23, 7.37, 13.23], [1.07, 9.26, 13.23], [4.28, 11.05, 13.23], [3.2, 5.54, 13.83], [6.39, 7.38, 14.92], [3.2, 9.23, 14.97], [6.39, 11.07, 16.05], [5.36, 9.23, 16.65], [8.51, 7.35, 16.65], [5.3, 5.56, 16.65], [4.22, 11.07, 19.94], [4.24, 7.41, 19.94], [1.06, 9.22, 19.94], [3.17, 9.24, 20.54], [12.75, 0.0, 21.63], [6.37, 7.37, 21.67], [3.18, 9.23, 22.76], [2.11, 7.42, 23.36], [8.53, -0.01, 23.37], [5.29, 9.21, 23.36], [7.15, 9.26, 39.6], [5.02, 10.49, 38.16], [0.75, 0.65, 36.04], [7.14, 9.26, 34.33], [5.01, 10.49, 32.49], [0.78, 0.63, 30.61], [7.15, 9.25, 28.69], [5.03, 10.6, 26.84], [2.89, 1.88, 39.6], [0.76, 3.11, 38.16], [2.88, 4.34, 36.04], [2.88, 1.88, 34.33], [0.75, 3.11, 32.49], [2.86, 4.32, 30.6], [2.9, 1.87, 28.7], [0.7, 3.06, 26.84], [5.02, 5.57, 39.6], [2.89, 6.8, 38.16], [5.01, 8.03, 36.04], [5.01, 5.57, 34.33], [2.88, 6.8, 32.49], [5.02, 8.06, 30.61], [5.04, 5.57, 28.85], [3.0, 6.69, 26.85], [-1.37, 9.26, 39.6], [-3.5, 10.49, 38.16], [5.01, 0.65, 36.04], [-1.38, 9.26, 34.33], [-3.51, 10.49, 32.49], [5.02, 0.68, 30.61], [-1.35, 9.25, 28.84], [-3.39, 10.41, 26.86], [7.15, 1.88, 39.6], [5.02, 3.11, 38.16], [7.14, 4.34, 36.04], [7.14, 1.88, 34.33], [5.01, 3.11, 32.49], [7.17, 4.32, 30.61], [7.17, 1.87, 28.68], [5.02, 3.2, 26.84], [9.28, 5.57, 39.6], [7.15, 6.8, 38.16], [-3.51, 8.03, 36.04], [9.27, 5.57, 34.33], [7.14, 6.8, 32.49], [-3.53, 8.02, 30.61], [9.29, 5.56, 28.7], [7.1, 6.73, 26.83], [2.89, 9.26, 39.6], [0.76, 10.49, 38.16], [9.27, 0.65, 36.04], [2.88, 9.26, 34.33], [0.75, 10.49, 32.49], [9.25, 0.63, 30.6], [2.9, 9.25, 28.68], [0.69, 10.43, 26.83], [11.41, 1.88, 39.6], [9.28, 3.11, 38.16], [-1.38, 4.34, 36.04], [11.4, 1.88, 34.33], [9.27, 3.11, 32.49], [-1.37, 4.37, 30.62], [11.43, 1.88, 28.86], [9.43, 3.04, 26.84], [0.76, 5.57, 39.6], [-1.37, 6.8, 38.16], [0.75, 8.03, 36.04], [0.75, 5.57, 34.33], [-1.38, 6.8, 32.49], [0.79, 8.02, 30.61], [0.75, 5.57, 28.7], [-1.38, 6.89, 26.82]], "largest_force_eV_per_A": 0.06}, "run_times": ["structure search with the learned potential PET-MAD and D3 (192 atoms): 336 s on 16 vCPUs (AMD EPYC).", "r²SCAN+rVV10 potentials and edges of a bulk crystal in our DFT code (10 atoms): 7 s on 16 vCPUs (AMD EPYC).", "HSE06 band edges of a bulk crystal in our DFT code (10 atoms): 19 s on 16 vCPUs (Intel Xeon).", "r²SCAN+rVV10 relaxation of a slab in our DFT code, 5 runs (72 to 192 atoms): 178 to 2,670 s each on 16 vCPUs (Intel Xeon).", "r²SCAN+rVV10 single point of a slab in our DFT code, 2 runs (192 atoms): 328 to 358 s each on 60 vCPUs (AMD EPYC).", "r²SCAN+rVV10 single point of a slab in our DFT code, 3 runs (72 to 120 atoms): 113 to 346 s each on 16 vCPUs (Intel Xeon)."]}